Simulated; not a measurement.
{"formula": "In12Ga4Rh2O15", "space_group": "Pmn2_1", "property": "effective masses", "method": {"name": "r²SCAN without spin–orbit coupling or phonons, as the bare bands' conductivity masses, averaged over each edge's carriers at 300 K", "program": "The DFT code and BoltzTraP2 26.3.1", "known_error": "We have no test on the edges of a gap that may lie between d levels, whose masses depend strongly on the functional."}, "notes": ["A carrier's mass is the harmonic mean over directions.", "The distance to the next band is the least at one k-point, among the states within 0.1 eV of the edge.", "Coordinates of k are in the reciprocal axes of the conventional cell.", "The remaining notes are on the crystal's structure and ground state.", "The gap of an oxide of Zn, Cd, In or tetravalent Sn in r²SCAN is often half the real one."], "structure": {"cell": {"a": 7.455, "b": 6.765, "c": 19.618}, "sites": [["In", "2a", 0, 0.0064, 0], ["In", "2a", 0, 0.2915, 0.2355], ["In", "2a", 0, 0.4789, 0.4837], ["In", "2a", 0, 0.8023, 0.252], ["In", "4b", 0.2293, 0.2246, 0.6209], ["In", "4b", 0.2352, 0.277, 0.8733], ["In", "4b", 0.2421, 0.7678, 0.865], ["In", "4b", 0.2504, 0.269, 0.1068], ["Ga", "2a", 0, 0.034, 0.7639], ["Ga", "2a", 0, 0.5155, 0.7371], ["Ga", "2a", 0, 0.5244, 0.9922], ["Ga", "2a", 0, 0.9866, 0.4912], ["Rh", "2a", 0, 0.0186, 0.1344], ["Rh", "2a", 0, 0.4896, 0.3498], ["O", "2a", 0, 0.0886, 0.6734], ["O", "2a", 0, 0.2137, 0.546], ["O", "2a", 0, 0.2891, 0.941], ["O", "2a", 0, 0.3184, 0.8014], ["O", "2a", 0, 0.7427, 0.933], ["O", "2a", 0, 0.7452, 0.7882], ["O", "2a", 0, 0.7588, 0.5487], ["O", "4b", 0.1908, 0.4998, 0.6768], ["O", "4b", 0.214, 0.522, 0.039], ["O", "4b", 0.2161, 0.9847, 0.4452], ["O", "4b", 0.2344, 0.0306, 0.8042]], "relaxed_in": "r²SCAN", "starting_structure": "a guess, made by putting other elements into another crystal's structure, and relaxing or resizing it with learned potentials"}, "values": {"electron_mass_mₑ": 0.71, "electron_masses_by_direction_mₑ": {"along a": 0.42, "along b": 0.59, "along c": 6.5}, "electron_density_of_states_mass_mₑ": 1.1, "effective_density_of_conduction_states_at_300_K_per_cm3": 2.8e+19, "conduction_bottom_at": "Γ", "distance_to_the_next_conduction_band_eV": 0.0, "hole_mass_mₑ": 2.0, "hole_masses_by_direction_mₑ": {"along c": 1.5, "along b": 2.0, "along a": 3.0}, "hole_density_of_states_mass_mₑ": 4.3, "effective_density_of_valence_states_at_300_K_per_cm3": 2.3e+20, "valence_top_at": "near k = (0.31, 0.02, 0)", "distance_to_the_next_valence_band_eV": 0.0}, "ground_state": {"method": "r²SCAN", "program": "dft", "energy_above_hull_meV_per_atom": 0, "magnetic_order": "none"}, "run_times": {"this_property": ["r²SCAN single point with band energies, 7 runs (66 atoms, 12 k-points): from 44 s (bands at 1 k-point) to 13 min (bands at 320 k-points) on 16 vCPUs (Intel Xeon), summing to 46 min.", "BoltzTraP2, band interpolation and Boltzmann transport (66 atoms, 12 bands, 511 irreducible k-points): 13 s on 4 vCPUs (AMD EPYC).", "Together these used 12 vCPU-hours."]}}